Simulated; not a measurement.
{"series": "Selective deposition: Mo(CO)₆ [hexacarbonylmolybdenum] on a layer of PhSH [benzenethiol] on each surface", "what_changes": "the surface", "about": "These values are gathered from the members' own records, and the series may have further members that aren't given here. A pair of members is compared in the methods that have both. The methods disagree on it if two put it in opposite orders, each by more than any stated margin, and it's otherwise too close to tell if one is within that margin. Signs are counted likewise. A percentage is null where the mean size is within the margin. Agreement between methods doesn't show that they're right.", "quantities": [{"quantity": "the whole precursor's adsorption energy on the full layer, in eV", "methods_and_checks": ["Plane-wave PAW DFT on slabs in the DFT code. Learned potentials proposed the structures, r²SCAN+rVV10 converged them, and any other method is a single point on those. Energies have no zero-point terms. Each member has the fastest of its searched reactions, by transition-state theory at 250 °C and 10 Pa, so the sort can change along the series. A product can fall back until its by-product leaves, or until a further step uses it up, which is assumed to take a second. An H atom that splits off an arriving molecule on a metal is assumed not to return. The layer is one packing in a small periodic cell, on an ideal slab, and a missing molecule repeats in every cell. A real layer has a range of gaps, and boundaries and dirt, and can spread aside to make room. A co-reactant can also change it, as by hydrolysing a silane's remaining ligands. So these numbers don't say whether a real film grows. No barrier in a layer has been checked against a measurement. Forty cases on layers were searched again, from another seed and with twice the effort. In r²SCAN+rVV10, 76 bound states moved by 0.06 eV on average (5% of the binding), and three were lower by 0.2 to 0.9 eV. 126 reactions' tops moved by 0.15 eV (13% of their mean distance from the gas's level): 12 were lower by 0.2 to 1.3 eV, and 14 higher by 0.2 to 1.0. So the fastest rate at 250 °C moved over a hundredfold on 17 of 75 faces. Both searches share their potentials and their rules for sites, and can miss the same path. These are calculated steps on ideal slabs, and no forecast of whether or where a film grows, even where the methods agree. A rule that we built on such steps called 22 of 50 published cases of selective deposition rightly (44%), where always saying “no selectivity” gets 25."], "members": [{"member": "amorphous Al₂O₃ with 7.2 OH per nm²", "r²SCAN+rVV10": -0.87, "rev-vdW-DF2": -0.75, "optB88-vdW": -1.08, "HSE06-D3(BJ)": -0.96, "ωB97M-V": -0.91}, {"member": "amorphous Si₃N₄ with 4.3 NH₂ and 4.3 NH per nm²", "r²SCAN+rVV10": -0.47, "rev-vdW-DF2": -0.37, "optB88-vdW": -0.58, "HSE06-D3(BJ)": -0.5, "ωB97M-V": -0.54}, {"member": "bare W(110)", "r²SCAN+rVV10": -0.52, "rev-vdW-DF2": -0.4, "optB88-vdW": -0.58}]}, {"quantity": "the energy of the fastest reaction's top on the full layer, from the reactants, in eV", "methods_and_checks": ["Plane-wave PAW DFT on slabs in the DFT code. Learned potentials proposed the structures, r²SCAN+rVV10 converged them, and any other method is a single point on those. Energies have no zero-point terms. Each member has the fastest of its searched reactions, by transition-state theory at 250 °C and 10 Pa, so the sort can change along the series. A product can fall back until its by-product leaves, or until a further step uses it up, which is assumed to take a second. An H atom that splits off an arriving molecule on a metal is assumed not to return. The layer is one packing in a small periodic cell, on an ideal slab, and a missing molecule repeats in every cell. A real layer has a range of gaps, and boundaries and dirt, and can spread aside to make room. A co-reactant can also change it, as by hydrolysing a silane's remaining ligands. So these numbers don't say whether a real film grows. No barrier in a layer has been checked against a measurement. Forty cases on layers were searched again, from another seed and with twice the effort. In r²SCAN+rVV10, 76 bound states moved by 0.06 eV on average (5% of the binding), and three were lower by 0.2 to 0.9 eV. 126 reactions' tops moved by 0.15 eV (13% of their mean distance from the gas's level): 12 were lower by 0.2 to 1.3 eV, and 14 higher by 0.2 to 1.0. So the fastest rate at 250 °C moved over a hundredfold on 17 of 75 faces. Both searches share their potentials and their rules for sites, and can miss the same path. These are calculated steps on ideal slabs, and no forecast of whether or where a film grows, even where the methods agree. A rule that we built on such steps called 22 of 50 published cases of selective deposition rightly (44%), where always saying “no selectivity” gets 25."], "members": [{"member": "amorphous Al₂O₃ with 7.2 OH per nm²", "note": "[C₆H₅S]* + Mo(CO)₆ → [C₆H₅S]Mo(CO)₅* + CO, where the inhibitor's group is in square brackets. Its top is a constrained structure, and no saddle.", "r²SCAN+rVV10": 0.45, "rev-vdW-DF2": 0.57, "optB88-vdW": 0.23, "HSE06-D3(BJ)": 0.38, "ωB97M-V": 0.52}, {"member": "amorphous Si₃N₄ with 4.3 NH₂ and 4.3 NH per nm²", "note": "[C₆H₅S]* + Mo(CO)₆ → [C₆H₅S]Mo(CO)₅* + CO, where the inhibitor's group is in square brackets.", "r²SCAN+rVV10": 2.23, "rev-vdW-DF2": 2.43, "optB88-vdW": 2.07, "HSE06-D3(BJ)": 2.36, "ωB97M-V": 2.21}, {"member": "bare Mo(110)", "note": "[C₆H₅S]* + Mo(CO)₆ → [C₆H₅S]Mo(CO)₅* + CO, where the inhibitor's group is in square brackets.", "r²SCAN+rVV10": 0.39, "rev-vdW-DF2": 0.56, "optB88-vdW": 0.44}, {"member": "bare W(110)", "note": "[C₆H₅S]* + Mo(CO)₆ → [C₆H₅S]Mo(CO)₅* + CO, where the inhibitor's group is in square brackets.", "rev-vdW-DF2": 0.38, "optB88-vdW": 0.31}]}, {"quantity": "the whole precursor's adsorption energy on the layer with one molecule missing, in eV", "methods_and_checks": ["Plane-wave PAW DFT on slabs in the DFT code. Learned potentials proposed the structures, r²SCAN+rVV10 converged them, and any other method is a single point on those. Energies have no zero-point terms. Each member has the fastest of its searched reactions, by transition-state theory at 250 °C and 10 Pa, so the sort can change along the series. A product can fall back until its by-product leaves, or until a further step uses it up, which is assumed to take a second. An H atom that splits off an arriving molecule on a metal is assumed not to return. The layer is one packing in a small periodic cell, on an ideal slab, and a missing molecule repeats in every cell. A real layer has a range of gaps, and boundaries and dirt, and can spread aside to make room. A co-reactant can also change it, as by hydrolysing a silane's remaining ligands. So these numbers don't say whether a real film grows. No barrier in a layer has been checked against a measurement. Forty cases on layers were searched again, from another seed and with twice the effort. In r²SCAN+rVV10, 76 bound states moved by 0.06 eV on average (5% of the binding), and three were lower by 0.2 to 0.9 eV. 126 reactions' tops moved by 0.15 eV (13% of their mean distance from the gas's level): 12 were lower by 0.2 to 1.3 eV, and 14 higher by 0.2 to 1.0. So the fastest rate at 250 °C moved over a hundredfold on 17 of 75 faces. Both searches share their potentials and their rules for sites, and can miss the same path. These are calculated steps on ideal slabs, and no forecast of whether or where a film grows, even where the methods agree. A rule that we built on such steps called 22 of 50 published cases of selective deposition rightly (44%), where always saying “no selectivity” gets 25."], "members": [{"member": "amorphous Al₂O₃ with 7.2 OH per nm²", "note": "The full layer's own pose binds less well without the missing molecule.", "r²SCAN+rVV10": -0.71, "rev-vdW-DF2": -0.56, "optB88-vdW": -0.82, "HSE06-D3(BJ)": -0.73, "ωB97M-V": -0.72}, {"member": "amorphous Si₃N₄ with 4.3 NH₂ and 4.3 NH per nm²", "r²SCAN+rVV10": -0.49, "rev-vdW-DF2": -0.4, "optB88-vdW": -0.67, "HSE06-D3(BJ)": -0.56, "ωB97M-V": -0.52}, {"member": "bare Mo(110)", "r²SCAN+rVV10": -5.26, "rev-vdW-DF2": -4.77, "optB88-vdW": -4.52}, {"member": "bare W(110)", "r²SCAN+rVV10": -5.5, "rev-vdW-DF2": -4.85, "optB88-vdW": -4.57}]}, {"quantity": "the energy of the fastest reaction's top on the layer with one molecule missing, from the reactants, in eV", "methods_and_checks": ["Plane-wave PAW DFT on slabs in the DFT code. Learned potentials proposed the structures, r²SCAN+rVV10 converged them, and any other method is a single point on those. Energies have no zero-point terms. Each member has the fastest of its searched reactions, by transition-state theory at 250 °C and 10 Pa, so the sort can change along the series. A product can fall back until its by-product leaves, or until a further step uses it up, which is assumed to take a second. An H atom that splits off an arriving molecule on a metal is assumed not to return. The layer is one packing in a small periodic cell, on an ideal slab, and a missing molecule repeats in every cell. A real layer has a range of gaps, and boundaries and dirt, and can spread aside to make room. A co-reactant can also change it, as by hydrolysing a silane's remaining ligands. So these numbers don't say whether a real film grows. No barrier in a layer has been checked against a measurement. Forty cases on layers were searched again, from another seed and with twice the effort. In r²SCAN+rVV10, 76 bound states moved by 0.06 eV on average (5% of the binding), and three were lower by 0.2 to 0.9 eV. 126 reactions' tops moved by 0.15 eV (13% of their mean distance from the gas's level): 12 were lower by 0.2 to 1.3 eV, and 14 higher by 0.2 to 1.0. So the fastest rate at 250 °C moved over a hundredfold on 17 of 75 faces. Both searches share their potentials and their rules for sites, and can miss the same path. These are calculated steps on ideal slabs, and no forecast of whether or where a film grows, even where the methods agree. A rule that we built on such steps called 22 of 50 published cases of selective deposition rightly (44%), where always saying “no selectivity” gets 25."], "members": [{"member": "amorphous Al₂O₃ with 7.2 OH per nm²", "note": "[C₆H₅S]* + Mo(CO)₆ → [C₆H₅S]Mo(CO)₅* + CO, where the inhibitor's group is in square brackets.", "r²SCAN+rVV10": 0.3, "rev-vdW-DF2": 0.48, "optB88-vdW": 0.16, "HSE06-D3(BJ)": 0.29, "ωB97M-V": 0.26}, {"member": "amorphous Si₃N₄ with 4.3 NH₂ and 4.3 NH per nm²", "note": "Mo(CO)₆ → Mo(CO)₅* + CO.", "r²SCAN+rVV10": 0.88, "rev-vdW-DF2": 1.03, "optB88-vdW": 0.69, "HSE06-D3(BJ)": 0.9, "ωB97M-V": 0.94}, {"member": "bare Mo(110)", "note": "Mo(CO)₆ → its products* (Mo–C parted). It's taken to have no barrier, which DFT didn't test."}, {"member": "bare W(110)", "note": "No further reaction was searched, since in the learned potential the precursor reacts freely with the face itself. The products of scission of its Mo–CO bond didn't keep their bonds as DFT relaxed them."}]}]}